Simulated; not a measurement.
{"series": "Selective deposition: Y(MeCp)₃ [tris(methylcyclopentadienyl)yttrium] on a layer of each inhibitor on bare TiN(100)", "what_changes": "the inhibitor", "about": "These values are gathered from the members' own records, and the series may have further members that aren't given here. A pair of members is compared in the methods that have both. The methods disagree on it if two put it in opposite orders, each by more than any stated margin, and it's otherwise too close to tell if one is within that margin. Signs are counted likewise. A percentage is null where the mean size is within the margin. Agreement between methods doesn't show that they're right.", "quantities": [{"quantity": "the whole precursor's adsorption energy on the full layer, in eV", "methods_and_checks": ["Plane-wave PAW DFT on slabs in the DFT code. Learned potentials proposed the structures, r²SCAN+rVV10 converged them, and any other method is a single point on those. Energies have no zero-point terms. Each member has the fastest of its searched reactions, by transition-state theory at 250 °C and 10 Pa, so the sort can change along the series. A product can fall back until its by-product leaves, or until a further step uses it up, which is assumed to take a second. An H atom that splits off an arriving molecule on a metal is assumed not to return. The layer is one packing in a small periodic cell, on an ideal slab, and a missing molecule repeats in every cell. A real layer has a range of gaps, and boundaries and dirt, and can spread aside to make room. A co-reactant can also change it, as by hydrolysing a silane's remaining ligands. So these numbers don't say whether a real film grows. No barrier in a layer has been checked against a measurement. Forty cases on layers were searched again, from another seed and with twice the effort. In r²SCAN+rVV10, 76 bound states moved by 0.06 eV on average (5% of the binding), and three were lower by 0.2 to 0.9 eV. 126 reactions' tops moved by 0.15 eV (13% of their mean distance from the gas's level): 12 were lower by 0.2 to 1.3 eV, and 14 higher by 0.2 to 1.0. So the fastest rate at 250 °C moved over a hundredfold on 17 of 75 faces. Both searches share their potentials and their rules for sites, and can miss the same path. These are calculated steps on ideal slabs, and no forecast of whether or where a film grows, even where the methods agree. A rule that we built on such steps called 22 of 50 published cases of selective deposition rightly (44%), where always saying “no selectivity” gets 25."], "members": [{"member": "BuSH [butanethiol]", "r²SCAN+rVV10": -0.58, "rev-vdW-DF2": -0.48, "optB88-vdW": -0.76}, {"member": "aniline", "r²SCAN+rVV10": -0.55, "rev-vdW-DF2": -0.47, "optB88-vdW": -0.76}], "agreement": {"margin": 0.1, "all methods": {"on_each_member's_sign": {"agree": 2, "disagree": 0}, "on_each_pair's_order": {"agree": 0, "disagree": 0, "too_close_to_tell": 1}}, "rev-vdW-DF2 against r²SCAN+rVV10": {"on_each_member's_sign": {"agree": 2, "disagree": 0}, "on_each_pair's_order": {"agree": 0, "disagree": 0, "too_close_to_tell": 1}, "mean_difference": 0.09, "mean_absolute_difference_as_percent_of_the_mean_size": 15.9, "mean_absolute_difference_in_changes_between_members_as_percent_of_their_mean_size": null}, "optB88-vdW against r²SCAN+rVV10": {"on_each_member's_sign": {"agree": 2, "disagree": 0}, "on_each_pair's_order": {"agree": 0, "disagree": 0, "too_close_to_tell": 1}, "mean_difference": -0.195, "mean_absolute_difference_as_percent_of_the_mean_size": 34.5, "mean_absolute_difference_in_changes_between_members_as_percent_of_their_mean_size": null}}}, {"quantity": "the energy of the fastest reaction's top on the full layer, from the reactants, in eV", "methods_and_checks": ["Plane-wave PAW DFT on slabs in the DFT code. Learned potentials proposed the structures, r²SCAN+rVV10 converged them, and any other method is a single point on those. Energies have no zero-point terms. Each member has the fastest of its searched reactions, by transition-state theory at 250 °C and 10 Pa, so the sort can change along the series. A product can fall back until its by-product leaves, or until a further step uses it up, which is assumed to take a second. An H atom that splits off an arriving molecule on a metal is assumed not to return. The layer is one packing in a small periodic cell, on an ideal slab, and a missing molecule repeats in every cell. A real layer has a range of gaps, and boundaries and dirt, and can spread aside to make room. A co-reactant can also change it, as by hydrolysing a silane's remaining ligands. So these numbers don't say whether a real film grows. No barrier in a layer has been checked against a measurement. Forty cases on layers were searched again, from another seed and with twice the effort. In r²SCAN+rVV10, 76 bound states moved by 0.06 eV on average (5% of the binding), and three were lower by 0.2 to 0.9 eV. 126 reactions' tops moved by 0.15 eV (13% of their mean distance from the gas's level): 12 were lower by 0.2 to 1.3 eV, and 14 higher by 0.2 to 1.0. So the fastest rate at 250 °C moved over a hundredfold on 17 of 75 faces. Both searches share their potentials and their rules for sites, and can miss the same path. These are calculated steps on ideal slabs, and no forecast of whether or where a film grows, even where the methods agree. A rule that we built on such steps called 22 of 50 published cases of selective deposition rightly (44%), where always saying “no selectivity” gets 25."], "members": [{"member": "BuSH [butanethiol]", "note": "[C₄H₉S]* + Y(MeCp)₃ → MeCp* + [C₄H₉S]Y(MeCp)₂, where the inhibitor's group is in square brackets. Its top is a constrained structure, and no saddle. ", "r²SCAN+rVV10": 4.42, "rev-vdW-DF2": 4.84, "optB88-vdW": 4.37}, {"member": "aniline", "note": "Y(MeCp)₃ → C₁₈H₂₀Y* + H*, by C–H scission, with the H going to an inhibitor's N. Its top is a constrained structure, and no saddle. Its product has a YC₁₈H₂₀ with no bond to the face or the layer. Whether that would stay wasn't calculated. ", "r²SCAN+rVV10": 2.71, "rev-vdW-DF2": 2.97, "optB88-vdW": 2.59}], "agreement": {"margin": 0.1, "all methods": {"on_each_member's_sign": {"agree": 2, "disagree": 0}, "on_each_pair's_order": {"agree": 1, "disagree": 0}}, "rev-vdW-DF2 against r²SCAN+rVV10": {"on_each_member's_sign": {"agree": 2, "disagree": 0}, "on_each_pair's_order": {"agree": 1, "disagree": 0}, "mean_difference": 0.34, "mean_absolute_difference_as_percent_of_the_mean_size": 9.5, "mean_absolute_difference_in_changes_between_members_as_percent_of_their_mean_size": 9.4}, "optB88-vdW against r²SCAN+rVV10": {"on_each_member's_sign": {"agree": 2, "disagree": 0}, "on_each_pair's_order": {"agree": 1, "disagree": 0}, "mean_difference": -0.085, "mean_absolute_difference_as_percent_of_the_mean_size": 2.4, "mean_absolute_difference_in_changes_between_members_as_percent_of_their_mean_size": 4.1}}}, {"quantity": "the whole precursor's adsorption energy on the layer with one molecule missing, in eV", "methods_and_checks": ["Plane-wave PAW DFT on slabs in the DFT code. Learned potentials proposed the structures, r²SCAN+rVV10 converged them, and any other method is a single point on those. Energies have no zero-point terms. Each member has the fastest of its searched reactions, by transition-state theory at 250 °C and 10 Pa, so the sort can change along the series. A product can fall back until its by-product leaves, or until a further step uses it up, which is assumed to take a second. An H atom that splits off an arriving molecule on a metal is assumed not to return. The layer is one packing in a small periodic cell, on an ideal slab, and a missing molecule repeats in every cell. A real layer has a range of gaps, and boundaries and dirt, and can spread aside to make room. A co-reactant can also change it, as by hydrolysing a silane's remaining ligands. So these numbers don't say whether a real film grows. No barrier in a layer has been checked against a measurement. Forty cases on layers were searched again, from another seed and with twice the effort. In r²SCAN+rVV10, 76 bound states moved by 0.06 eV on average (5% of the binding), and three were lower by 0.2 to 0.9 eV. 126 reactions' tops moved by 0.15 eV (13% of their mean distance from the gas's level): 12 were lower by 0.2 to 1.3 eV, and 14 higher by 0.2 to 1.0. So the fastest rate at 250 °C moved over a hundredfold on 17 of 75 faces. Both searches share their potentials and their rules for sites, and can miss the same path. These are calculated steps on ideal slabs, and no forecast of whether or where a film grows, even where the methods agree. A rule that we built on such steps called 22 of 50 published cases of selective deposition rightly (44%), where always saying “no selectivity” gets 25."], "members": [{"member": "BuSH [butanethiol]", "r²SCAN+rVV10": -0.66, "rev-vdW-DF2": -0.57, "optB88-vdW": -0.9}, {"member": "aniline", "r²SCAN+rVV10": -0.81, "rev-vdW-DF2": -0.66, "optB88-vdW": -1.03}], "agreement": {"margin": 0.1, "all methods": {"on_each_member's_sign": {"agree": 2, "disagree": 0}, "on_each_pair's_order": {"agree": 0, "disagree": 0, "too_close_to_tell": 1}}, "rev-vdW-DF2 against r²SCAN+rVV10": {"on_each_member's_sign": {"agree": 2, "disagree": 0}, "on_each_pair's_order": {"agree": 0, "disagree": 0, "too_close_to_tell": 1}, "mean_difference": 0.12, "mean_absolute_difference_as_percent_of_the_mean_size": 16.3, "mean_absolute_difference_in_changes_between_members_as_percent_of_their_mean_size": 40.0}, "optB88-vdW against r²SCAN+rVV10": {"on_each_member's_sign": {"agree": 2, "disagree": 0}, "on_each_pair's_order": {"agree": 1, "disagree": 0}, "mean_difference": -0.23, "mean_absolute_difference_as_percent_of_the_mean_size": 31.3, "mean_absolute_difference_in_changes_between_members_as_percent_of_their_mean_size": 13.3}}}]}